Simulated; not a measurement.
{"reaction": "Mo(CH3)2Cl2 + Al(CH3)3 → Mo(CH3)3Cl + Al(CH3)2Cl", "what": "Exchange of ligands in the gas: Cl on Mo changes places with CH3 on the Al of Al(CH3)3.", "about": "One reaction of two uncharged molecules in the gas. The first is a precursor for atomic layer or chemical vapour deposition, a fragment of one or the product of its earlier exchanges, and the other a co-reactant, etchant, by-product or radical that it may meet. Such reactions run where doses overlap, and are only analogues of those on a surface. The reaction was listed by rule, so the same pair may react faster in another way, and its molecules may never have been made. Each is taken as a monomer, though some, such as BH3 and many of Al's, dimerise. Formulas show which atoms are joined, and no multiple bonds.", "method": {"program": "PySCF 2.15.1, in Gaussian basis sets with density fitting. Elements beyond Kr have scalar-relativistic core potentials, and lighter ones no relativity.", "search": "The learned potential OrbMol-v2 searched each molecule's shapes, conformers and spins. It sought the path from random guesses with the bonds half made, and by drawing the free molecules together, and followed each saddle down on both sides. Isomers of one complex are taken to interconvert freely.", "structures": "The lowest few forms of each molecule and the lowest path's saddles were relaxed in ωB97X-D3(BJ), in def2-TZVP with def2-SVP on C and H. So were that path's intermediates, and the reactants' complex and the deepest one where the potential binds them by over 34 kJ/mol, in one whole spin. That functional also gave the harmonic vibrations (by finite differences), the dipoles, the Mayer bond orders and the Hirshfeld charges, whose free atoms are spherical, spin-restricted Hartree–Fock ones.", "energies": "Single points on those structures in def2-TZVPD, with no counterpoise correction. ωB97M-V is the main method, and each molecule has the spin that is lowest in it. Open shells are unrestricted, and so is a singlet saddle, pair's complex or molecule with a partly filled d shell, where ωB97X-D3(BJ) finds that lower. Those states were tested for stability only in that functional, from which the others start. The d⁰ molecules of Cr, Ru and Os were tested too, unless a doubt says otherwise, but are taken as open shells only where all four functionals prefer that by 8 kJ/mol or more, since exact exchange favours it. Other singlet molecules are restricted and untested. r²SCAN has no exact exchange, and usually puts barriers too low. Spin–orbit coupling is left out, but for the levels of free O, OH and halogen atoms, which are from separate first-order PBE0 runs in our DFT code.", "CCSD(T)": "On restricted Hartree–Fock orbitals with a frozen core, in def2-TZVPP, plus MP2's change on going to def2-QZVPP. It isn't extrapolated to a complete basis. Transition metals' outer s and p shells, and the d shells of Ga to Br and In to I, are correlated in these valence bases with no counterpoise correction, which overbinds their saddles and complexes (by up to 26 kJ/mol, or 39%, in a few tests in MP2).", "thermal_terms": "Ideal gases at 1 bar, of rigid rotors with unscaled harmonic vibrations, each in one conformer. The entropy of modes under about 100 cm⁻¹ is damped by Grimme's formula. All the methods share these terms.", "rates": "Transition-state theory from the free reactants over each saddle, with Eckart's tunnelling. That is in series with their meeting, as hard spheres 5 Å across, and with the products' parting, by detailed balance with such a meeting (or for a single product, with its falling apart at kT/h). They're forward rates, in the limit of high pressure, with any complex in a steady state. An error of 10 kJ/mol changes one eightfold at 300 °C. The shared entropies' error can be tenfold too, and isn't in the spread."}, "known_errors": ["Against measurements on small molecules, ωB97M-V missed three of our five marks. Its reaction enthalpies are off by 7 kJ/mol on average (8%) in 27 cases with no transition metal, which passed, and by 20 (24%) in 14 with one, which missed. Its 16 rates of abstraction are off threefold on average, which passed. Its 12 other rates are off twentyfold, and their changes between like cases by 106%, which missed. The worst are its only two of transition metals: Ti(NMe2)4 with NH3 is ten million times too slow, for no known reason, and Fe(CO)4 with H2, which changes spin, 20,000 times too fast. Its 20 activation energies are off by 7 kJ/mol (42%), which missed. In that order CCSD(T), which lacks that Ti case, is off by 6%, 16%, elevenfold, eightfold and 21%. Four more cases have no calculated rate. Nearly all the rates are of silanes and germanes, and none is of Mo, W, Ru, Rh or Ir, nor of an exchange between centres, a silylation, an addition to an oxo or a transfer of O.", "In 47 random cases with a rate, most of them small, a separate search from other random starts gave one over ten times higher in 1 (2%), by 300,000 times, and over ten times lower in 2.", "DFT refines only the potential's lowest saddle for a stage, unless that fails. "], "molecules": {"Mo(CH3)2Cl2": {"spin": "triplet", "other_spins_over_it_kJ_mol": {"singlet, as one determinant that mixes spins (⟨S²⟩ is 1.00 in ωB97M-V), so the pure spin's gap can be twice this": {"ωB97M-V": 38.7, "PW6B95-D3(BJ)": 36.8, "PBE0-D3(BJ)": 39.9, "r²SCAN-D4": 47.3}}, "reacting_bonds": ["Mo–Cl 2.25 Å, order 1.04"], "charges_e": ["Mo +0.64"], "dipole_D": 2.33, "symmetry_number": 2}, "Al(CH3)3": {"spin": "singlet", "reacting_bonds": ["Al–C 1.96 Å, order 1.05"], "dipole_D": 0.01, "symmetry_number": 6}, "Mo(CH3)3Cl": {"spin": "triplet", "other_spins_over_it_kJ_mol": {"singlet, as one determinant that mixes spins (⟨S²⟩ is 1.00 in ωB97M-V), so the pure spin's gap can be twice this": {"ωB97M-V": 40.7, "PW6B95-D3(BJ)": 39.1, "PBE0-D3(BJ)": 42.7, "r²SCAN-D4": 51.0}}, "reacting_bonds": ["Mo–C 2.08 Å, order 1.08"], "charges_e": ["Mo +0.65"], "dipole_D": 2.43, "symmetry_number": 3}, "Al(CH3)2Cl": {"spin": "singlet", "reacting_bonds": ["Al–Cl 2.11 Å, order 1.14"], "charges_e": ["Al +0.58"], "dipole_D": 2.18, "symmetry_number": 2}}, "reaction_enthalpy_at_298_K_kJ_mol": {"ωB97M-V": -27.4, "PW6B95-D3(BJ)": -24.9, "PBE0-D3(BJ)": -27.1, "r²SCAN-D4": -28.1, "CCSD(T)": -27.1, "range": "3.2 kJ/mol, 12% of their mean size", "signs": "agree"}, "of_which_zero_point_kJ_mol": -0.2, "reaction_entropy_at_298_K_J_mol_K": 2.8, "ωB97M-V_reaction_free_energy_at_1_bar_kJ_mol": {"100 °C": -28.8, "200 °C": -29.6, "300 °C": -30.5, "400 °C": -31.5}, "paths": [{"whole_spin": "triplet", "tries": 128, "path": "The lowest that one search found. A lower one may exist.", "another_search": "Those tries were in two searches, and the other's path is 4.6 powers of ten slower at 300 °C in ωB97M-V.", "stages": [{"no_barrier": "On the potential the free reactants can fall together into an intermediate with both the old and the new bonds with no barrier. ωB97X-D3(BJ) single points at 21 places on that approach, from +3 to -99 kJ/mol over those molecules in their lowest spins, show none over 4 kJ/mol, though one between two of them wouldn't show, and that functional and basis tend to bind more than ωB97M-V does."}, {"no_barrier": "On the potential the free products can fall together into an intermediate with both the old and the new bonds with no barrier. ωB97X-D3(BJ) single points at 20 places on that approach, from +4 to -96 kJ/mol over those molecules in their lowest spins, show none over 4 kJ/mol, though one between two of them wouldn't show, and that functional and basis tend to bind more than ωB97M-V does."}], "lowest_complexes_found": [{"what": "the products' complex", "enthalpy_over_the_free_reactants_at_298_K_kJ_mol": {"ωB97M-V": -106.6, "PW6B95-D3(BJ)": -102.6, "PBE0-D3(BJ)": -103.4, "r²SCAN-D4": -98.8, "range": "7.8 kJ/mol, 8% of their mean size", "signs": "agree"}, "entropy_at_298_K_J_mol_K": -174.3, "parting": ["Mo–Cl 2.67 Å, order 0.39", "Al–C 4.11 Å, order 0.00"], "forming": ["Mo–C 2.07 Å, order 1.15", "Al–Cl 2.22 Å, order 0.74"], "other_bonds_between_the_two": ["Cl–Al 2.35 Å, order 0.50"], "charge_on_the_first_reactants_atoms_e": 0.07, "spin_on_them": 1.94}, {"what": "an intermediate with both the old and the new bonds", "enthalpy_over_the_free_reactants_at_298_K_kJ_mol": {"ωB97M-V": -76.7, "PW6B95-D3(BJ)": -82.2, "PBE0-D3(BJ)": -79.5, "r²SCAN-D4": -75.5, "range": "6.7 kJ/mol, 9% of their mean size", "signs": "agree"}, "entropy_at_298_K_J_mol_K": -196.9, "parting": ["Mo–Cl 2.53 Å, order 0.54", "Al–C 2.19 Å, order 0.44"], "forming": ["Mo–C 2.21 Å, order 0.77", "Al–Cl 2.23 Å, order 0.69"], "other_bonds_between_the_two": ["Mo–Al 2.82 Å, order 0.15"], "charge_on_the_first_reactants_atoms_e": -0.04, "spin_on_them": 1.92}]}], "rates": {"caution": "Some of these results are doubtful; see the notes after them.", "no_saddle": "The methods enter only by the reaction's free energy, so their agreement says nothing of the rate's error.", "°C": [100, 200, 300, 400], "log10_rate_constant_cm3_per_molecule_and_s": {"hard spheres": [-9.5, -9.5, -9.4, -9.4]}, "ωB97M-V_log10_chance_per_collision": [0.0, 0.0, 0.0, 0.0], "ωB97M-V_limited_at_300_°C_by": "the reactants' meeting, so this is only a ceiling, and the need to line up can make the real rate far lower", "notes_on_the_results": {"caution": ["The other search's path has a saddle, whose enthalpy in ωB97M-V is -24 kJ/mol over the free reactants, and gives a log10 rate constant of -14.1 at 300 °C. The path here may go through as narrow a pass, whose entropy its ceiling leaves out, so the real rate may be as low as that."]}}, "doubts": ["Some of these results are doubtful; see the notes after them."], "notes_on_the_results": {"doubts": ["The other search's path has a saddle, whose enthalpy in ωB97M-V is -24 kJ/mol over the free reactants, and gives a log10 rate constant of -14.1 at 300 °C. The path here may go through as narrow a pass, whose entropy its ceiling leaves out, so the real rate may be as low as that."]}, "run_times": ["search over shapes, conformers and spins, with the learned potential OrbMol-v2, 4 runs (10 to 14 atoms): 22 to 28 s each on 4 vCPUs (AMD EPYC, Intel Xeon).", "ωB97X-D3(BJ) relaxations and vibrations, and single points in four functionals, in PySCF, 2 runs (11 to 14 atoms): 871 to 1,443 s each on 8 vCPUs (AMD EPYC, Intel Xeon).", "ωB97X-D3(BJ) relaxations and vibrations, and single points in four functionals, in PySCF, 2 runs (10 to 13 atoms): 141 to 320 s each on 4 vCPUs (AMD EPYC).", "search for a reaction's path, with the learned potential OrbMol-v2, 2 runs (24 atoms): 859 to 891 s each on 16 vCPUs (AMD EPYC).", "ωB97X-D3(BJ) saddle search and vibrations, and single points in four functionals, in PySCF (24 atoms): 8,504 s on 16 vCPUs (AMD EPYC).", "ωB97X-D3(BJ) relaxation of a complex, its vibrations, and single points in four functionals, in PySCF, 5 runs (24 atoms): 2,716 to 6,126 s each on 16 vCPUs (AMD EPYC, Intel Xeon).", "ωB97X-D3(BJ) single points along a path, in PySCF, 2 runs (24 atoms): 1,616 to 1,766 s each on 16 vCPUs (AMD EPYC, Intel Xeon).", "CCSD(T) in a triple-zeta basis, and MP2 in that and a quadruple-zeta one, in PySCF (11 atoms): 4,724 s on 16 vCPUs (AMD EPYC).", "CCSD(T) in a triple-zeta basis, and MP2 in that and a quadruple-zeta one, in PySCF, 2 runs (10 to 13 atoms): 167 to 398 s each on 8 vCPUs (AMD EPYC).", "CCSD(T) in a triple-zeta basis, and MP2 in that and a quadruple-zeta one, in PySCF (14 atoms): 5,994 s on 32 vCPUs (AMD EPYC)."]}